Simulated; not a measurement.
{"property": "how strain changes a point defect's energies", "host": "wurtzite GaN", "formula": "GaN", "defect": "an interstitial Be", "symbol": "Be_i", "method": "Plane-wave PAW DFT, in a supercell of 156 sites with one k-point away from Γ, Gaussian smearing of 0.01 eV and no symmetry, at 0 K and without vibrations, dispersion or spin–orbit coupling. Each charge starts from its own lowest site, structure and spin, which a search of many sites, rebonded shapes and random moves had found in r²SCAN and HSE06, without strain and with an older build. HSE06 relaxed the atoms to 0.005 eV/Å without strain, and to 0.01 at each strain of the series. DD-r²SCAN and r²SCAN each moved the atoms again, without strain. Each method has its own lattice and elastic constants, and its cutoff's middle is 510 eV in HSE06, 570 eV in DD-r²SCAN and 570 eV in r²SCAN. DD-r²SCAN is a dielectric-dependent global hybrid on r²SCAN, whose 18.4% of exact exchange is the inverse of r²SCAN's optical permittivity. G₀W₀ gives only the slope of the host's gap, on r²SCAN's orbitals and lattice and among 6×6×2 k-points, and warned that its gap or screening isn't converged. Each relaxed cell was searched for lower electronic states. A strained one starts from the unstrained structure and magnetic order, so another form may come lower under strain. Dipoles come from the stress less the perfect supercell's, averaged over the defect's own symmetry. Charged formation energies have Kumagai and Oba's correction, with r²SCAN's static permittivity and its slope in the strain. Their dipoles take the band edge's own slope, in place of the program's estimated offset.", "known_error": "Against measurements, and as a share of their mean size, HSE06 missed the volumes of 12 dopants in Si, Ge, GaAs and diamond by 20% on average, the pressure shifts of 16 levels in Si, Ge, GaAs and InP by 19%, and the traceless dipoles of 6 defects in Si and diamond by 26%, with every clear sign right. Most of those levels' shifts are largely the band's own. No other host was checked, and so no oxide or nitride.", "definitions": "Strain and stress are positive in tension. The conventional cell's a lies along x and its b in the plane of x and y, and tensors are listed as xx, yy, zz, yz, xz and xy. The elastic dipole is minus the formation energy's slope in the strain, with the atoms' chemical potentials fixed. The relaxation volume is that energy's slope in the pressure, where 1 Å³ is 6.24 meV/GPa. It's the crystal's change of volume at a fixed number of sites. An atom's listed neighbours are only its nearest, and may leave out bonds that are over about a tenth longer. A charged defect's values depend on where its electrons go, and have the Fermi level tied to the valence band's top unless they name the conduction band. Where a strain splits either edge, dipoles and slopes take its mean, while the series takes the highest valence state and the lowest conduction one. Under biaxial strain the crystal is a film on the named plane with a free face, and under uniaxial stress a bar along the named direction with free sides, both by linear elasticity. The values hold only for the printed form and its copies under the host's symmetry. Any form on an unlike site or along an unlike bond (basal instead of along c, or the reverse) wasn't strained, though it can lie close in energy and have slopes of the other sign.", "notes": [], "host_crystal": {"space_group": "P6_3mc", "a_b_c_Å": {"HSE06": [3.185, 3.185, 5.178], "DD-r²SCAN": [3.171, 3.171, 5.157], "r²SCAN": [3.184, 3.184, 5.184]}, "volume_per_atom_Å3": {"HSE06": 11.37, "DD-r²SCAN": 11.23, "r²SCAN": 11.38}, "bulk_modulus_GPa": {"HSE06": 199, "DD-r²SCAN": 209, "r²SCAN": 196}, "elastic_constants_in_HSE06_GPa": {"C11": 368, "C12": 134, "C13": 96, "C33": 402, "C44": 101, "C66": 117}, "band_gap_eV": {"HSE06": 3.22, "DD-r²SCAN": 3.81, "r²SCAN": 2.37}, "gap_under_pressure_meV_per_GPa": {"HSE06": 38.6, "DD-r²SCAN": 37.6, "r²SCAN": 35.7, "G₀W₀": 46.2}, "dipole_to_add_per_unit_charge_for_the_conduction_band_in_HSE06_eV": [5.9, 5.9, 11.2, 0.0, 0.0, 0.0]}, "states": [{"charge": 2, "net_spin_μB": 0, "structure_in_HSE06": {"point_group_within_0.1_Å": "3m", "in_words": "One Be lies between the sites, with 3 N at 1.67 to 1.68 Å and 3 Ga at 2.26 Å.", "nearest_atoms_Å": ["Be 0.00 0.00 0.00", "N 1.44 -0.83 0.22", "N -1.44 -0.83 0.22", "N 0.00 1.66 0.22", "Ga -1.76 1.01 1.00", "Ga 0.00 -2.03 1.00", "Ga 1.76 1.01 1.00"]}, "Bader_charges_and_volumes_in_HSE06": "Be +1.70 e and 1.6 Å³; the perfect host's Ga +1.69 e and 9.1 Å³; the perfect host's N -1.69 e and 13.7 Å³", "elastic_dipole_eV": {"HSE06": [8.4, 8.4, 8.9, 0.0, 0.0, 0.0], "DD-r²SCAN": [8.9, 8.9, 9.2, 0.0, 0.0, 0.0], "r²SCAN": [9.3, 9.3, 9.2, 0.0, 0.0, 0.0]}, "relaxation_volume_Å3": {"HSE06": 6.9, "DD-r²SCAN": 6.9, "r²SCAN": 7.6}, "relaxation_volume_with_the_Fermi_level_at_the_conduction_band_Å3": {"HSE06": 19.3, "DD-r²SCAN": 18.9, "r²SCAN": 19.0}, "slopes_of_the_formation_energy": {"meV_per_%_of_biaxial_strain": {"(0 0 1)": {"HSE06": -125, "DD-r²SCAN": -133, "r²SCAN": -142}}, "meV_per_%_of_strain_under_uniaxial_stress": {"[1 0 0]": {"HSE06": -43, "DD-r²SCAN": -45, "r²SCAN": -48}}}}], "agreement_of_the_methods": "Each of the defect's volumes and slopes has 3 methods. Of the 4 that aren't close to zero, they agree on every sign, and their range is a median 10% of the largest size.", "series_in_HSE06": {"hydrostatic_pressure": {"volume_change_%": [-1.5, 0.0, 1.5], "pressure_GPa": [3.09, 0.0, -2.88], "band_gap_eV": [3.341, 3.225, 3.11], "charge_+2": {"change_in_formation_energy_meV": [130, 0, -128], "the_same_at_the_conduction_band_meV": [362, 0, -358], "mean_distance_from_Be_to_its_3_nearest_N_Å": [1.67, 1.675, 1.679]}}, "biaxial_strain_on_(0 0 1)": {"strain_%": [-2.0, -1.0, 0.0, 1.0, 2.0], "stress_GPa": [-9.77, -4.71, 0.0, 4.37, 8.4], "volume_change_per_unit_strain": 1.52, "band_gap_eV": [3.321, 3.282, 3.225, 3.094, 2.944], "rise_of_the_valence_top_beyond_its_mean_slope_meV": [15, 4, 0, 62, 137], "charge_+2": {"change_in_formation_energy_meV": [272, 131, 0, -6, 6], "the_same_at_the_conduction_band_meV": [465, 245, 0, -268, -556], "mean_distance_from_Be_to_its_3_nearest_N_Å": [1.657, 1.666, 1.675, 1.683, 1.691]}}, "uniaxial_stress_along_[1 0 0]": {"strain_%": [-1.0, 0.0, 1.0], "stress_GPa": [-3.15, 0.0, 3.02], "volume_change_per_unit_strain": 0.52, "band_gap_eV": [3.206, 3.225, 3.166], "rise_of_the_valence_top_beyond_its_mean_slope_meV": [39, 0, 36], "charge_+2": {"change_in_formation_energy_meV": [120, 0, 28], "the_same_at_the_conduction_band_meV": [82, 0, -90], "mean_distance_from_Be_to_its_3_nearest_N_Å": [1.672, 1.675, 1.677]}}}, "run_times": ["HSE06 relaxation and search for lower states of the perfect supercell, in the DFT code (156 atoms): 30 s on one H200.", "HSE06 relaxation and search for lower states, in the DFT code (157 atoms): 27 s on one H200.", "HSE06 relaxations and searches for lower states under strain of the perfect supercell, in the DFT code, 3 runs (156 atoms): 46 to 88 s each on one H200.", "HSE06 relaxations and searches for lower states under strain, in the DFT code (157 atoms): 162 s on one H200.", "DD-r²SCAN relaxation and search for lower states of the perfect supercell, in the DFT code (156 atoms): 40 s on one H200.", "DD-r²SCAN relaxation and search for lower states, in the DFT code (157 atoms): 35 s on one H200.", "r²SCAN relaxation and search for lower states of the perfect supercell, in the DFT code (156 atoms): 181 s on 8 vCPUs (AMD EPYC).", "r²SCAN relaxation and search for lower states, in the DFT code (157 atoms): 306 s on 8 vCPUs (Intel Xeon)."]}